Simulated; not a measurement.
{"formula": "NaScAt4", "space_group": "P2/m", "property": "effective masses", "method": {"name": "r²SCAN+rVV10 without spin–orbit coupling or phonons, as the bare bands' conductivity masses, averaged over each edge's carriers at 300 K", "program": "The DFT code and BoltzTraP2 26.3.1"}, "notes": ["The layers lie in the bc plane.", "A carrier's mass is the harmonic mean over directions.", "The distance to the next band is the least at one k-point, among the states within 0.1 eV of the edge.", "Spin–orbit coupling on its heavy atoms can change the masses markedly.", "Values are capped at 50 mₑ. A heavier mass is only rough, and the interpolation's noise can make it far too light.", "The remaining notes are on the crystal's structure and ground state.", "Nearly all the compounds of At from which the hull is built are copies of like elements' compounds, so a missing competing phase is likelier than usual.", "Spin–orbit coupling, left out unless a result names it, is strong in At. In our r²SCAN tests it raised four astatides' formation energies by 0.2 eV per At atom, lowered KAtF₄'s by as much, and narrowed the astatides' gaps by up to 0.9 eV.", "The gap in r²SCAN+rVV10 is typically 20 to 30% too narrow, by our tests.", "With spin–orbit coupling a gap in r²SCAN+rVV10 is usually too narrow, so it needn't be nearer the real one than the gap without."], "caution": "Some of these results are doubtful; see the notes after them.", "structure": {"cell": {"a": 7.007, "b": 4.321, "c": 7.796, "beta": 88.76}, "sites": [["Na", "1a", 0, 0, 0], ["Sc", "1f", 0, 0.5, 0.5], ["At", "2m", 0.2503, 0, 0.65], ["At", "2n", 0.2577, 0.5, 0.1939]], "relaxed_in": "r²SCAN+rVV10", "starting_structure": "a guess, made by putting other elements into a known structure and scaling its cell"}, "values": {"electron_mass_mₑ": 1.2, "electron_masses_by_direction_mₑ": {"along b": 0.39, "along a": "over 50", "along c": "over 50"}, "electron_mass_within_layers_mₑ": 0.77, "electron_density_of_states_mass_mₑ": 5.1, "effective_density_of_conduction_states_at_300_K_per_cm3": 2.9e+20, "conduction_bottom_at": "Γ", "distance_to_the_next_conduction_band_eV": 0.6, "hole_mass_mₑ": 0.78, "hole_masses_by_direction_mₑ": {"along b": 0.3, "along a": 2.1, "along c": 30}, "hole_mass_within_layers_mₑ": 0.59, "hole_density_of_states_mass_mₑ": 2.4, "effective_density_of_valence_states_at_300_K_per_cm3": 9.4e+19, "valence_top_at": "Γ", "distance_to_the_next_valence_band_eV": 0.07}, "ground_state": {"method": "r²SCAN+rVV10", "program": "dft", "energy_above_hull_meV_per_atom": 27, "magnetic_order": "none"}, "notes_on_the_results": {"notes": ["Electrons, whose edge lies at Γ: 0.39 mₑ along b, 93 along a and 220 along c, with a harmonic mean of 1.15. Within the layers the mass runs from 0.39 mₑ along b to 220 along c, with a harmonic mean of 0.77. Their density-of-states mass, with all bands and valleys, is 5.12 mₑ. At the edge's own wavevector, the next band lies 0.71 eV higher. Among the states within 0.1 eV of the edge, that vertical distance falls to about 0.60 eV."], "on_the_method": {"known_error": "Spin–orbit coupling takes much of this crystal's gap, so these masses can be far off, which our tests don't cover."}}, "run_times": {"this_property": ["r²SCAN+rVV10 single point with band energies, 2 runs (6 atoms, 48 k-points): 24 s (bands at 1 k-point) and 27 s (bands at 70 k-points) on 4 vCPUs (Intel Xeon).", "r²SCAN+rVV10 single point with band energies, 5 runs (6 atoms, 48 k-points): from 14 s to 28 s (both of those: bands at 320 k-points) on 16 vCPUs, summing to 1.9 min.", "BoltzTraP2, band interpolation and Boltzmann transport (6 atoms, 5 bands, 639 irreducible k-points): 42 s on 4 vCPUs (AMD EPYC).", "Together these used 36 vCPU-minutes."]}}